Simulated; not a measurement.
{"material": "I4/mmm Pt₂Si(112) on F-43m ScAuSn(110)", "family": "metals on semiconductors and insulators", "design": {"substrate": "ScAuSn", "film": "Pt2Si", "fit": 1}, "method": "One abrupt interface between two stoichiometric slabs in vacuum, at 0 K, with the film strained to the substrate. Indices are on the axes of each space group's standard setting. Each crystal was relaxed beforehand in r²SCAN+rVV10 in VASP. The learned potential PET-MAD ranked its faces and endings, and with D3 chose the arrangement, and but for magnetic metals and some other magnets set the film's thinning and inner displacements and each slab's far face, which DFT holds as they are. r²SCAN+rVV10 in our DFT code (PAW, 480 eV, dipole correction) relaxed up to 6 Å on each side of the interface, and the same atoms of each slab alone, for up to three pairs of endings. The values are those of the pair with the highest work of separation less the cost of its two cuts, which is the potential's less what the bare slabs gain in DFT. Band edges are those of the unstrained bulk crystals in HSE06, plus any spin–orbit shift from r²SCAN in VASP, lined up by the atoms' potentials in each slab's middle, and followed to the interface along any field there.", "check_against_measurements": {"summary": "The barriers were compared with published measurements on 249 pairs, whatever face was measured and with a pair's two barriers related by its measured gap, and were 0.45 eV off for electrons and 0.53 for holes (root mean square), with the largest misses on wide gaps. Their differences between two substrates under one metal beat predicting none, though for electrons only narrowly without the gaps of over 5 eV, but those between two metals on one substrate didn't: they were 0.44 eV off against 0.38, though 70% of those measured at 0.2 eV or more had the right sign. The works were compared with those of 62 pairs, mostly from liquid drops on ceramics or glass and then raised by 28% (the median by which the solid metals' calculated surface energies exceed their liquids' measured surface tensions), and were 0.76 J/m² too high on average, most of all on nitrides, SiC and diamond, and their differences were worse than predicting none (1.04 against 0.54 J/m²). The dipole is unchecked. Where two metals' barriers were calculated to differ by 0.65 eV or more, the measured difference was typically a third of that, so a ranking of metals is the calculation's, and may not hold in real contacts. The 25 electron barriers that were calculated at 0.6 eV or less, with 1.5 eV or more for holes, were 0.5 eV too low on average. About a fifth of the library was added after this comparison: most of its magnets, ordered alloys and semimetals, every crystal of over 24 atoms, and those with Pr, Nd or a noble gas. Eleven electron barriers with those metals, seven of them Cr's, were then 0.77 eV off, or 0.43 without Cr on BN, which was 2.2 eV too low. Three more were stopped unfinished.", "properties": {"electron barrier": {"bar": "missed, with an error in a change of substrate of 0.63 eV, against a bar of 0.40 and 1.31 for predicting no change", "least_change_taken_as_resolved": "0.65 eV"}, "hole barrier": {"bar": "missed, with an error in a change of substrate of 0.80 eV, against a bar of 0.40 and 1.71 for predicting no change", "least_change_taken_as_resolved": "0.8 eV"}}, "failed": {"a barrier's change between two metals on one substrate": "an error of 0.44 eV, against a bar of 0.40 and 0.38 for predicting no change", "work of separation": "an error in a change of 1.04 J/m², against a bar of 0.45 and 0.54 for predicting no change"}}, "known_limit": "Against measurements of liquid metals on crystals with a gap, this method's works of separation did worse than predicting no change. They are those of ideal, clean faces, and can be many times the measured ones, above all on diamond, SiC and nitrides. Our DFT code often warns that a k-mesh, which is shifted off Γ, lacks the crystal's symmetry. For 107 bulk crystals with that warning, the HSE06 gaps were within 0.1 eV of VASP's. Its effect on the slabs is untested.", "warnings": ["Nothing tests how far the two crystals would react in time, or whether this interface could be grown. Other faces, endings or oxygen contents can give very different values."], "caution": "Some of these results are doubtful; see the notes after them.", "substrate": {"formula": "ScAuSn", "space_group": "F-43m", "lattice_lengths_A": [6.45, 6.45, 6.45], "face": "(110)", "cells_in_the_ending": 1, "outer_planes_before_relaxing": "ScAuSn, ScAuSn at 2.3 Å", "on_the_relaxed_bare_face": "each element's outermost atom lies at a depth of 0.0 Å for Sn, 0.3 Å for Sc and 0.3 Å for Au", "hse06_gap_eV": 0.16, "r2scan_rvv10_gap_without_spin_orbit_coupling_eV": 0.22, "spin_orbit_coupling_included": true, "bare_ionisation_energy_eV": 4.16, "bare_electron_affinity_eV": 4.01}, "film": {"formula": "Pt2Si", "space_group": "I4/mmm", "lattice_lengths_A": [3.938, 3.938, 5.954], "face": "(112)", "cells_in_the_ending": 1, "outer_planes_before_relaxing": "Pt₂Si, Pt₂Si at 2.0 Å", "on_the_relaxed_bare_face": "each element's outermost atom lies at a depth of 0.0 Å for Si and 0.1 Å for Pt", "note": "The lattice lengths are the unstrained crystal's, and the bare levels the strained film's.", "bare_work_function_eV": 5.4}, "fit": "4 cells of Pt₂Si(112) on 3 of ScAuSn(110), with [11-1] along [1-1-2], in 88.2 Å² and 162 atoms; the film is strained by +0.3% and −3.1% in the plane and +1.7% along its normal", "values": {"electron_barrier_eV": 0.21, "hole_barrier_eV": -0.06, "work_of_separation_J_per_m2": 2.65, "shortest_distance_across_A": 2.55, "interface_dipole_eV": 1.17}, "standard_errors": {"electron_barrier_eV": 0.06, "hole_barrier_eV": 0.06, "interface_dipole_eV": 0.06}, "definitions": {"electron_barrier_eV": "The substrate's conduction edge less the Fermi level.", "hole_barrier_eV": "The Fermi level less the substrate's valence edge.", "work_of_separation_J_per_m2": "The energy to part the interface into two relaxed slabs, with the film still strained.", "shortest_distance_across_A": "The shortest distance between an atom of the substrate and one of the film.", "interface_dipole_eV": "How far joining raises the film's levels against the substrate's, from where a common vacuum level puts them.", "standard_errors": "Rough allowances for tied endings, a field in a slab, charge in r²SCAN's bands or a semimetal's gap on the k-mesh. They aren't statistical, and leave out the method's own error."}, "search": ["the learned potential PET-MAD, with D3's dispersion, relaxed 32 placings, and has a work of separation of 2.79 J/m² for this one", "ScAuSn ends, before relaxing and in one cell of its face, in ScAuSn, ScAuSn at 2.3 Å", "Pt₂Si ends, before relaxing and in one cell of its face, in Pt₂Si, Pt₂Si at 2.0 Å"], "other_endings": [], "bonding": "shortest distance across 2.55 Å (Si–Au, the film's atom first); contacts within 1.17 times their covalent radii and 0.7 Å of both atoms' shortest: Si–Au 2.3 per nm² at 2.55–2.65 Å, Pt–Sc 9.1 per nm² at 2.66–2.98 Å, Pt–Sn 6.8 per nm² at 2.68–3.00 Å, Pt–Au 6.8 per nm² at 2.77–3.07 Å, Si–Sc 3.4 per nm² at 2.84–3.15 Å", "structure": {"cell_A": [[4.561, 6.45, 0.0], [-9.121, 6.45, 0.0], [0.0, 0.0, 48.0]], "symbols": "Sc Au Sn Sc Au Sn Sc Au Sn Sc Au Sn Sc Au Sn Sc Au Sn Sc Au Sn Sc Au Sn Sc Au Sn Sc Au Sn Sc Au Sn Sc Au Sn Sc Au Sn Sc Au Sn Sc Au Sn Sc Au Sn Sc Au Sn Sc Au Sn Sc Au Sn Sc Au Sn Sc Au Sn Sc Au Sn Sc Au Sn Sc Au Sn Sc Au Sn Sc Au Sn Sc Au Sn Sc Au Sn Sc Au Sn Sc Au Sn Pt Pt Si Pt Pt Si Pt Pt Si Pt Pt Si Pt Pt Si Pt Pt Si Pt Pt Si Pt Pt Si Pt Pt Si Pt Pt Si Pt Pt Si Pt Pt Si Pt Pt Si Pt Pt Si Pt Pt Si Pt Pt Si Pt Pt Si Pt Pt Si Pt Pt Si Pt Pt Si Pt Pt Si Pt Pt Si Pt Pt Si Pt Pt Si", "substrate_atoms": 90, "positions_from_the_learned_potential_A": [[-2.28, 9.73, 7.69], [-4.56, 11.41, 7.64], [-2.29, 6.58, 7.36], [-4.56, 6.45, 9.85], [-2.28, 8.03, 9.88], [-4.56, 9.65, 9.86], [-2.28, 9.67, 12.15], [-4.56, 11.29, 12.15], [-2.28, 6.45, 12.15], [-0.0, 6.45, 14.43], [-2.28, 8.06, 14.43], [-4.56, 9.67, 14.43], [-2.28, 9.67, 16.71], [-4.56, 4.84, 16.71], [-2.28, 6.45, 16.71], [-4.56, 6.45, 18.99], [-2.28, 8.06, 18.99], [-0.0, 9.67, 18.99], [-2.28, 9.67, 21.27], [-4.56, 11.29, 21.27], [-2.28, 6.45, 21.27], [-4.56, 6.45, 23.55], [-2.28, 8.06, 23.55], [-4.56, 9.67, 23.55], [-2.3, 9.75, 25.76], [-4.57, 11.35, 25.82], [-2.26, 6.48, 25.84], [-4.51, 6.43, 27.96], [-2.39, 8.21, 27.99], [-4.77, 9.79, 28.12], [2.28, 3.28, 7.69], [-0.0, 4.96, 7.64], [-6.85, 6.58, 7.36], [0.0, 0.0, 9.85], [-6.84, 8.03, 9.88], [-0.0, 3.2, 9.86], [2.28, 3.22, 12.15], [0.0, 4.84, 12.15], [-6.84, 6.45, 12.15], [-4.56, 6.45, 14.43], [-6.84, 8.06, 14.43], [0.0, 3.22, 14.43], [2.28, 3.22, 16.71], [-4.56, 11.29, 16.71], [-6.84, 6.45, 16.71], [0.0, 0.0, 18.99], [-6.84, 8.06, 18.99], [-4.56, 9.67, 18.99], [2.28, 3.22, 21.27], [0.0, 4.84, 21.27], [-6.84, 6.45, 21.27], [0.0, 0.0, 23.55], [-6.84, 8.06, 23.55], [0.0, 3.22, 23.55], [2.29, 3.28, 25.78], [-0.03, 4.9, 25.88], [-6.83, 6.42, 25.77], [-8.92, 6.32, 28.24], [-6.74, 7.99, 27.95], [0.05, 3.01, 27.87], [-2.28, 3.28, 7.69], [-4.56, 4.96, 7.64], [2.28, 6.58, 7.36], [0.0, 6.45, 9.85], [2.28, 8.03, 9.88], [-0.0, 9.65, 9.86], [-2.28, 3.22, 12.15], [-4.56, 4.84, 12.15], [2.28, 6.45, 12.15], [4.56, 6.45, 14.43], [-2.28, 1.61, 14.43], [-4.56, 3.22, 14.43], [-2.28, 3.22, 16.71], [-0.0, 4.84, 16.71], [2.28, 6.45, 16.71], [0.0, 6.45, 18.99], [-2.28, 1.61, 18.99], [-0.0, 3.22, 18.99], [-2.28, 3.22, 21.27], [-4.56, 4.84, 21.27], [2.28, 6.45, 21.27], [0.0, 6.45, 23.55], [2.28, 8.06, 23.55], [-4.56, 3.22, 23.55], [-2.29, 3.19, 25.83], [-4.55, 4.8, 25.79], [2.24, 6.45, 25.87], [-0.87, 5.89, 28.75], [2.31, 7.93, 28.14], [-4.37, 3.16, 28.2], [-2.27, 6.63, 40.54], [-0.02, 5.04, 40.55], [-2.29, 4.22, 40.64], [-1.14, 3.43, 38.53], [-3.42, 5.04, 38.53], [-3.42, 7.46, 38.62], [-2.28, 6.68, 36.51], [0.02, 5.06, 36.51], [-2.27, 4.26, 36.52], [-1.13, 3.47, 34.47], [-3.39, 5.07, 34.47], [-3.4, 7.48, 34.45], [-2.27, 6.67, 32.41], [0.02, 5.07, 32.45], [-2.27, 4.27, 32.35], [-1.11, 3.52, 30.3], [-3.4, 5.06, 30.18], [-3.38, 7.49, 30.39], [2.29, 3.4, 40.54], [-4.58, 8.27, 40.55], [-6.85, 7.45, 40.64], [-5.71, 6.66, 38.53], [1.14, 1.82, 38.53], [1.14, 4.24, 38.62], [2.28, 3.46, 36.51], [-4.54, 8.28, 36.51], [-6.83, 7.48, 36.52], [-5.69, 6.69, 34.48], [1.16, 1.84, 34.49], [1.15, 4.27, 34.47], [2.3, 3.46, 32.46], [-4.54, 8.28, 32.43], [-6.84, 7.5, 32.41], [-5.71, 6.69, 30.34], [1.12, 1.79, 30.42], [1.2, 4.23, 30.42], [-4.55, 3.4, 40.54], [-2.3, 1.82, 40.55], [-0.01, 7.45, 40.64], [1.14, 6.66, 38.53], [-1.14, 8.27, 38.53], [-5.7, 4.24, 38.62], [-4.56, 3.46, 36.51], [-2.26, 1.83, 36.51], [0.02, 7.48, 36.52], [1.15, 6.69, 34.47], [-1.12, 8.28, 34.47], [-5.68, 4.26, 34.48], [-4.53, 3.49, 32.46], [-2.24, 1.86, 32.45], [0.03, 7.5, 32.38], [1.15, 6.6, 30.37], [-1.04, 8.33, 30.4], [-5.69, 4.35, 30.47], [0.01, 0.18, 40.54], [-6.86, 5.04, 40.55], [-4.57, 10.67, 40.64], [-3.43, 9.88, 38.53], [3.42, 5.04, 38.53], [-1.14, 1.01, 38.62], [0.0, 0.23, 36.51], [-6.82, 5.06, 36.51], [-4.55, 10.71, 36.52], [-3.42, 9.9, 34.48], [3.44, 5.06, 34.48], [-1.13, 1.04, 34.48], [-0.01, 0.21, 32.47], [-6.83, 5.08, 32.5], [-4.55, 10.7, 32.36], [-3.34, 9.97, 30.38], [3.47, 5.02, 30.28], [-1.16, 1.01, 30.45]], "relaxed_positions_A": [[-2.28, 9.73, 7.69], [-4.56, 11.41, 7.64], [-2.29, 6.58, 7.36], [-4.56, 6.45, 9.85], [-2.28, 8.03, 9.88], [-4.56, 9.65, 9.86], [-2.28, 9.67, 12.15], [-4.56, 11.29, 12.15], [-2.28, 6.45, 12.15], [0.0, 6.45, 14.43], [-2.28, 8.06, 14.43], [-4.56, 9.67, 14.43], [-2.28, 9.67, 16.71], [-4.56, 4.84, 16.71], [-2.28, 6.45, 16.71], [-4.56, 6.45, 18.99], [-2.28, 8.06, 18.99], [0.0, 9.67, 18.99], [-2.28, 9.67, 21.27], [-4.56, 11.29, 21.27], [-2.28, 6.45, 21.27], [-4.56, 6.45, 23.55], [-2.28, 8.06, 23.55], [-4.56, 9.67, 23.55], [-2.27, 9.76, 25.8], [-4.56, 11.34, 25.82], [-2.24, 6.49, 25.84], [-4.51, 6.41, 27.97], [-2.41, 8.22, 28.01], [-4.78, 9.8, 28.12], [2.28, 3.28, 7.69], [-0.0, 4.96, 7.64], [-6.85, 6.58, 7.36], [0.0, 0.0, 9.85], [-6.84, 8.03, 9.88], [-0.0, 3.2, 9.86], [2.28, 3.22, 12.15], [0.0, 4.84, 12.15], [-6.84, 6.45, 12.15], [-4.56, 6.45, 14.43], [-6.84, 8.06, 14.43], [0.0, 3.22, 14.43], [2.28, 3.22, 16.71], [-4.56, 11.29, 16.71], [-6.84, 6.45, 16.71], [0.0, 0.0, 18.99], [-6.84, 8.06, 18.99], [-4.56, 9.67, 18.99], [2.28, 3.22, 21.27], [0.0, 4.84, 21.27], [-6.84, 6.45, 21.27], [0.0, 0.0, 23.55], [-6.84, 8.06, 23.55], [0.0, 3.22, 23.55], [2.31, 3.27, 25.78], [-0.02, 4.88, 25.88], [-6.83, 6.42, 25.76], [-8.8, 6.28, 28.32], [-6.71, 7.99, 27.93], [0.08, 3.0, 27.89], [-2.28, 3.28, 7.69], [-4.56, 4.96, 7.64], [2.28, 6.58, 7.36], [0.0, 6.45, 9.85], [2.28, 8.03, 9.88], [-0.0, 9.65, 9.86], [-2.28, 3.22, 12.15], [-4.56, 4.84, 12.15], [2.28, 6.45, 12.15], [4.56, 6.45, 14.43], [-2.28, 1.61, 14.43], [-4.56, 3.22, 14.43], [-2.28, 3.22, 16.71], [0.0, 4.84, 16.71], [2.28, 6.45, 16.71], [0.0, 6.45, 18.99], [-2.28, 1.61, 18.99], [0.0, 3.22, 18.99], [-2.28, 3.22, 21.27], [-4.56, 4.84, 21.27], [2.28, 6.45, 21.27], [0.0, 6.45, 23.55], [2.28, 8.06, 23.55], [-4.56, 3.22, 23.55], [-2.29, 3.19, 25.86], [-4.52, 4.82, 25.77], [2.25, 6.45, 25.89], [-0.94, 5.89, 28.77], [2.35, 7.96, 28.19], [-4.41, 3.11, 28.11], [-2.3, 6.59, 40.55], [-0.05, 5.01, 40.56], [-2.32, 4.19, 40.65], [-1.18, 3.4, 38.54], [-3.45, 5.01, 38.53], [-3.45, 7.43, 38.62], [-2.31, 6.65, 36.51], [-0.01, 5.02, 36.51], [-2.3, 4.23, 36.53], [-1.16, 3.44, 34.47], [-3.42, 5.04, 34.48], [-3.43, 7.45, 34.46], [-2.3, 6.64, 32.4], [-0.02, 5.03, 32.45], [-2.31, 4.24, 32.36], [-1.16, 3.46, 30.31], [-3.41, 5.03, 30.2], [-3.36, 7.48, 30.37], [2.26, 3.37, 40.55], [-4.61, 8.23, 40.56], [-6.88, 7.41, 40.65], [-5.74, 6.62, 38.54], [1.11, 1.78, 38.53], [1.11, 4.2, 38.62], [2.25, 3.42, 36.51], [-4.57, 8.25, 36.51], [-6.86, 7.45, 36.53], [-5.72, 6.66, 34.49], [1.13, 1.81, 34.48], [1.13, 4.23, 34.48], [2.27, 3.43, 32.46], [-4.55, 8.25, 32.42], [-6.86, 7.47, 32.41], [-5.71, 6.7, 30.33], [1.08, 1.79, 30.42], [1.16, 4.21, 30.43], [-4.58, 3.37, 40.55], [-2.33, 1.78, 40.56], [-0.04, 7.41, 40.65], [1.1, 6.62, 38.54], [-1.17, 8.23, 38.53], [-5.73, 4.2, 38.62], [-4.59, 3.42, 36.51], [-2.29, 1.8, 36.51], [-0.02, 7.45, 36.53], [1.12, 6.66, 34.46], [-1.15, 8.24, 34.46], [-5.71, 4.22, 34.49], [-4.56, 3.47, 32.47], [-2.27, 1.83, 32.44], [0.0, 7.47, 32.39], [1.12, 6.59, 30.38], [-1.01, 8.36, 30.39], [-5.71, 4.37, 30.48], [-0.02, 0.14, 40.55], [-6.89, 5.01, 40.56], [-4.6, 10.64, 40.65], [-3.46, 9.85, 38.54], [3.39, 5.01, 38.53], [-1.17, 0.98, 38.62], [-0.03, 0.2, 36.51], [-6.85, 5.02, 36.51], [-4.58, 10.68, 36.53], [-3.45, 9.87, 34.48], [3.42, 5.02, 34.48], [-1.16, 1.01, 34.48], [-0.03, 0.18, 32.48], [-6.85, 5.06, 32.51], [-4.56, 10.66, 32.36], [-3.34, 9.96, 30.37], [3.43, 5.0, 30.32], [-1.17, 0.97, 30.45]], "largest_force_eV_per_A": 0.02}, "notes_on_the_results": {"warnings": ["Alone, the slab of ScAuSn has states deep in its gap, as a face that isn't fully reconstructed does. Its bare levels, the dipole and the work may therefore be far from a real surface's, and so may the line-up where the crystals hardly bond.", "A negative barrier's size isn't reliable, since the edges were corrected after the charge had settled, and the k-mesh misses the band's extremum. It means that there is little or no barrier, and that the other is about the gap.", "The joined cell has rearranged, moving an atom of Sc in ScAuSn by 1.3 Å, and another search could end elsewhere."]}, "run_times": ["structure search with the learned potential PET-MAD and D3 (162 atoms): 281 s on 16 vCPUs (AMD EPYC).", "r²SCAN+rVV10 potentials and edges of a bulk crystal in our DFT code (3 atoms): 4 s on 16 vCPUs (AMD EPYC).", "HSE06 band edges of a bulk crystal in our DFT code (3 atoms): 10 s on 16 vCPUs (AMD EPYC).", "r²SCAN+rVV10 relaxation of a slab in our DFT code, 3 runs (72 to 162 atoms): 126 to 518 s each on 16 vCPUs (AMD EPYC, Intel Xeon).", "r²SCAN+rVV10 single point of a slab in our DFT code (162 atoms): 187 s on 60 vCPUs (AMD EPYC).", "r²SCAN+rVV10 single point of a slab in our DFT code, 2 runs (72 to 90 atoms): 98 to 118 s each on 16 vCPUs (AMD EPYC, Intel Xeon)."]}